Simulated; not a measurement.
{"material": "amorphous Ge₁₇Sb₁₇Te₆₆", "family": "chalcogenide glasses", "design": {"Ge": 17, "As": 0, "Sb": 17, "Si": 0, "Ga": 0, "chalcogens": {"Te": 100}}, "nominal_atomic_percent": {"Ge": 17, "Sb": 17, "Te": 66.0}, "method": "One small cell of this glass, which a learned potential quenched from the melt. r²SCAN-D3 in the DFT code relaxed the atoms without spin, in a cell whose volume the potential had set, and HSE06 was run on the result. A gap lies between a cell's highest filled and lowest empty levels at Γ. The gap without tail states leaves about four orbitals per hundred atoms out of each band. The formation energy is from the elements' crystals, with no correction. The quench is many orders of magnitude faster than any real melt's, and the glass has no hydrogen or pores, so a deposited film may be denser or lighter. This composition may crystallise or unmix when it is really melted. In tests r²SCAN-D3 lowered the potential's resting cells by 20 to 75 meV/atom, so the potential's structures are approximate.", "check_against_measurements": "None of these values has been checked against measurements.", "atoms_in_the_cell": {"Ge": 14, "Sb": 14, "Te": 54}, "shows_crystalline_order": false, "formation_energy_ev_per_atom": 0.033, "r2scan_gap_ev": 0.55, "r2scan_gap_without_tail_states_ev": 0.922, "hse06_gap_ev": 0.708, "hse06_gap_without_tail_states_ev": 1.198, "relaxation": {"converged": true, "steps": 27, "energy_change_ev": -2.779, "largest_force_left_ev_per_angstrom": 0.038}, "structure_from_the_learned_potential": {"cubic_cell_side_angstrom": 14.086, "positions_angstrom": {"Ge": [[7.241, 2.493, 1.591], [13.543, 8.587, 12.522], [10.427, 0.654, 13.804], [11.1, 3.015, 6.664], [2.345, 10.681, 4.954], [0.655, 5.042, 5.952], [8.912, 9.853, 4.351], [7.198, 2.803, 11.939], [7.673, 7.658, 10.179], [6.156, 5.296, 3.908], [0.821, 9.445, 8.902], [2.753, 2.905, 7.922], [6.846, 8.348, 1.762], [9.891, 7.189, 13.128]], "Sb": [[1.762, 13.269, 7.905], [0.675, 12.235, 11.93], [11.817, 13.269, 6.225], [11.168, 2.76, 10.614], [6.567, 12.901, 0.108], [11.147, 5.048, 2.982], [3.674, 11.239, 1.263], [13.23, 3.789, 13.73], [2.528, 3.63, 2.408], [6.384, 9.95, 7.505], [10.922, 10.151, 10.617], [3.607, 7.003, 6.347], [5.113, 5.898, 12.105], [5.53, 1.616, 4.957]], "Te": [[1.838, 9.566, 11.967], [4.756, 11.531, 3.846], [8.873, 5.546, 11.17], [13.796, 12.414, 1.964], [13.89, 6.814, 0.401], [8.098, 6.25, 0.852], [1.547, 13.808, 0.425], [9.438, 3.052, 0.039], [4.356, 0.553, 7.372], [12.051, 7.677, 2.294], [7.691, 11.981, 5.741], [8.442, 10.361, 1.733], [0.248, 8.803, 6.22], [9.111, 4.214, 7.884], [8.302, 0.969, 10.288], [3.06, 13.659, 10.917], [4.655, 8.674, 0.432], [2.008, 3.297, 13.575], [13.151, 3.079, 2.387], [6.325, 7.882, 4.316], [3.061, 10.745, 7.874], [2.316, 5.941, 12.434], [5.47, 1.343, 13.502], [10.743, 13.424, 1.913], [10.437, 1.266, 4.857], [8.929, 13.045, 12.455], [12.057, 10.649, 13.19], [12.644, 0.973, 12.429], [7.866, 14.044, 2.479], [13.38, 11.722, 9.232], [0.989, 12.996, 5.148], [12.094, 5.37, 5.756], [1.265, 9.994, 2.3], [8.259, 3.759, 3.959], [11.5, 10.959, 4.208], [1.78, 5.84, 8.236], [8.708, 8.36, 7.913], [1.297, 2.159, 10.209], [7.402, 2.09, 7.724], [3.549, 1.029, 2.953], [5.081, 7.678, 9.893], [9.547, 12.51, 7.791], [12.319, 7.641, 10.397], [1.061, 2.502, 5.819], [11.665, 9.331, 6.5], [5.007, 4.804, 1.599], [4.863, 11.488, 11.537], [4.896, 4.38, 6.018], [1.906, 6.451, 4.101], [13.54, 4.436, 10.288], [8.349, 9.295, 12.148], [6.824, 11.811, 9.592], [12.348, 1.431, 8.355], [5.165, 3.699, 10.389]]}}, "structure_relaxed_by_dft": {"cubic_cell_side_angstrom": 14.086, "positions_angstrom": {"Ge": [[7.187, 2.713, 1.51], [13.544, 8.646, 12.475], [10.633, 0.814, 13.947], [11.1, 3.166, 6.539], [2.136, 10.241, 5.205], [0.603, 5.005, 6.058], [9.153, 9.67, 4.349], [7.112, 2.716, 12.067], [7.791, 7.573, 10.292], [5.935, 5.31, 3.872], [0.7, 9.219, 8.768], [2.866, 2.92, 7.888], [6.981, 8.467, 1.804], [9.914, 7.087, 13.236]], "Sb": [[1.995, 13.052, 8.047], [0.527, 12.189, 11.743], [11.822, 13.621, 6.138], [10.881, 2.84, 10.379], [6.63, 12.99, 0.157], [10.944, 4.871, 2.705], [3.891, 11.336, 1.566], [13.48, 3.906, 13.678], [2.509, 3.25, 2.585], [6.581, 9.894, 7.67], [10.744, 10.277, 10.704], [3.59, 7.003, 6.329], [4.841, 5.943, 12.182], [5.377, 0.303, 4.433]], "Te": [[1.811, 9.6, 11.781], [5.048, 11.479, 4.23], [8.751, 5.42, 11.306], [13.862, 11.969, 1.963], [0.201, 6.795, 0.206], [8.009, 6.263, 0.927], [1.199, 13.506, 0.257], [9.744, 3.329, 0.314], [4.303, 0.548, 7.419], [11.976, 7.355, 1.922], [7.849, 11.755, 5.842], [8.614, 10.456, 1.847], [14.0, 8.67, 5.998], [9.158, 4.324, 7.82], [8.135, 1.046, 10.129], [3.073, 13.515, 11.12], [4.828, 8.87, 0.438], [2.101, 3.099, 13.741], [13.324, 3.382, 2.353], [6.182, 7.974, 4.258], [3.104, 10.45, 8.021], [2.088, 6.371, 11.77], [5.279, 1.134, 13.238], [11.305, 13.585, 1.938], [10.713, 1.585, 4.507], [9.001, 13.284, 12.648], [12.076, 10.686, 13.251], [12.498, 1.11, 12.138], [7.72, 0.17, 2.472], [13.288, 11.72, 9.157], [1.058, 12.732, 5.319], [12.133, 5.511, 5.964], [1.677, 9.749, 2.169], [7.79, 3.507, 4.035], [11.395, 11.183, 4.246], [1.712, 6.031, 8.255], [9.016, 8.448, 8.173], [1.406, 2.58, 10.402], [7.337, 2.246, 7.729], [3.391, 0.506, 2.47], [5.234, 7.609, 9.875], [9.646, 12.75, 7.779], [12.094, 7.784, 10.432], [1.137, 2.468, 5.845], [11.748, 10.117, 6.79], [4.565, 4.902, 1.63], [4.859, 11.382, 11.503], [4.91, 4.538, 6.135], [1.764, 6.459, 4.205], [13.413, 4.478, 10.256], [8.418, 9.227, 12.269], [6.766, 11.967, 9.616], [12.41, 1.631, 8.245], [5.05, 3.656, 10.617]]}}, "run_times": ["a learned potential's quench at 0.5 K/ps in LAMMPS, 4 melts to a run, 4 runs (400 atoms): 5,515 to 7,130 s each on 4 vCPUs (AMD EPYC).", "a learned potential's quench of 6 small cells in LAMMPS (82 atoms): 229 s on 4 vCPUs (AMD EPYC).", "r²SCAN-D3 relaxation, 6 runs (82 to 83 atoms): 209 to 888 s each on 16 vCPUs (AMD EPYC, Intel Xeon).", "r²SCAN-D3 single point, 6 runs (82 to 83 atoms): 11 to 25 s each on 16 vCPUs (AMD EPYC, Intel Xeon).", "HSE06 single point, 6 runs (82 to 83 atoms): 39 to 93 s each on 16 vCPUs (AMD EPYC, Intel Xeon)."]}